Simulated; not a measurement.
{"subject": "Segregation of N to the (11-22)[1-100] symmetric tilt boundary of Ru (hcp)", "series": ["Guests at the (11-22)[1-100] symmetric tilt boundary of Ru (hcp), in which the guest changes", "N at the grain boundaries of Ru (hcp), in which the boundary changes", "N at the (11-22)[1-100] symmetric tilt boundary of hcp metals, in which the host changes"], "method": "Plane-wave PAW r²SCAN, at a cutoff of 510 eV, with no spin–orbit coupling, zero-point energy or entropy. The periodic cell has 176 sites and one guest for every 0.95 nm² of the boundary, 10.1 Å from its images. Its size is fixed, and its second boundary, whose atoms are held, is 12.7 Å away. The learned potential PET-MAD proposed forms at the boundary from 46 starts. r²SCAN relaxed 7 of those forms, mostly the likeliest to be lowest. The perfect crystal, in a cell of 96 sites, was searched likewise. The starts had the guest both on sites and in holes, and an atom that it replaces goes to the perfect crystal. A guest beside a vacancy wasn't tried, and a large one may lie lower there. Relaxations ran to 0.015 eV/Å, looser than the program's default, on 4 k-points with a Gaussian smearing of 0.25 eV. Each energy is a single point on 25 k-points, at a smearing of 0.15 eV, with a search for lower electronic states, extrapolated to no smearing. In those the program solves a few k-points and interpolates to the rest, which isn't its default, and the search's trials take a coarser mesh. The other cells' meshes are about as dense. The other methods are such single points on r²SCAN's lowest structures, scaled to their own volume of Ru: PBEsol (480 eV, lengths × 0.9954) and RPBE (480 eV, lengths × 1.0116). Neighbours are an element's atoms up to 1.25 times as far as its nearest. A segregation energy is a form's energy less that of the guest's lowest form in the perfect crystal, so a negative one means that the boundary binds it. Whether the guest would dissolve or precipitate isn't tested.", "known_errors": "In our tests on 14 cases in metals, twice the area moved the lowest segregation energy by 0.04 eV on average (6% of the mean size, and at most 0.20 eV), and the change in the work of separation by 0.05 eV on average (5% of the mean size, and at most 0.39 eV). Harder searches on other potentials found a form over 0.05 eV lower, in the bulk or at the boundary, in none of 40 random cases, and on the faces in 1 of 40.", "lab_check": "This sort missed its lab check, of segregation energies in metals. Differences between guests' enthalpies in one metal were off by 0.43 eV, or 139% of their measured size. The median of three of our higher-energy boundaries stood for a polycrystal. Ours is the lowest site's energy at 0 K, while a measurement is made hot, and averages over many sites.", "clean_boundary": {"method": "r²SCAN", "crystal": "hcp", "disorientation_deg": 64.8, "energy_J_m2": 0.768, "excess_volume_A": 0.13, "work_of_separation_J_m2": 6.07, "roomiest_hole_radius_A": 2.03, "roomiest_hole_radius_in_the_bulk_A": 1.89, "repeat_in_coincidence_cells": 1, "found_by": "A search of 2,347 trials on interatomic potentials, ranked by the learned PET-MAD, varied the grains' slide, the boundary's number of atoms and its repeat, at the crystal's composition. r²SCAN relaxed the lowest candidates, and this is the lowest of those that ended soundly, or the simplest that ties with it."}, "doubts": ["Some of these results are doubtful; see the notes after them."], "in_the_perfect_crystal": [{"form": "interstitial", "r²SCAN": {"nearest_site_of_the_clean_cell_A": 1.89, "guest_to_neighbours_A": {"Ru": [2.0, 2.01, 2.01, 2.01, 2.01, 2.01]}, "guest_Voronoi_volume_A3": 8.1, "largest_move_of_the_host_A": 0.12, "guest_Bader_charge_e": -1.13}}, {"form": "interstitial", "r²SCAN": {"nearest_site_of_the_clean_cell_A": 1.5, "guest_to_neighbours_A": {"Ru": [1.84, 1.87, 1.87, 1.87]}, "guest_Voronoi_volume_A3": 9.5, "largest_move_of_the_host_A": 0.33, "guest_Bader_charge_e": -0.99, "above_the_lowest_eV": 0.19}}], "at_the_boundary": [{"form": "interstitial, on the plane", "such_places_per_nm2": 8.46, "r²SCAN": {"nearest_site_of_the_clean_cell_A": 1.68, "guest_to_neighbours_A": {"Ru": [1.9, 1.96, 1.96, 1.98, 1.99]}, "guest_Voronoi_volume_A3": 9.3, "largest_move_of_the_host_A": 0.25, "guest_Bader_charge_e": -1.07, "segregation_energy_eV": -0.66}}, {"form": "interstitial, on the plane", "such_places_per_nm2": 8.46, "r²SCAN": {"nearest_site_of_the_clean_cell_A": 1.98, "guest_to_neighbours_A": {"Ru": [2.03, 2.03, 2.04, 2.09, 2.09, 2.17]}, "guest_Voronoi_volume_A3": 8.6, "largest_move_of_the_host_A": 0.09, "guest_Bader_charge_e": -1.08, "segregation_energy_eV": -0.66}}, {"form": "interstitial, 1.5 Å from the plane", "such_places_per_nm2": 16.92, "r²SCAN": {"nearest_site_of_the_clean_cell_A": 1.57, "guest_to_neighbours_A": {"Ru": [1.86, 1.88, 1.89, 1.9]}, "guest_Voronoi_volume_A3": 9.8, "largest_move_of_the_host_A": 0.31, "guest_Bader_charge_e": -0.99, "segregation_energy_eV": -0.16}}, {"form": "interstitial, 1.7 Å from the plane", "such_places_per_nm2": 16.92, "r²SCAN": {"nearest_site_of_the_clean_cell_A": 1.84, "guest_to_neighbours_A": {"Ru": [1.99, 2.0, 2.0, 2.02, 2.02, 2.05]}, "guest_Voronoi_volume_A3": 8.2, "largest_move_of_the_host_A": 0.16, "guest_Bader_charge_e": -1.13, "segregation_energy_eV": -0.11}}, {"form": "interstitial, 2.9 Å from the plane", "such_places_per_nm2": 16.92, "r²SCAN": {"nearest_site_of_the_clean_cell_A": 1.82, "guest_to_neighbours_A": {"Ru": [1.99, 2.0, 2.0, 2.02, 2.02, 2.03]}, "guest_Voronoi_volume_A3": 8.1, "largest_move_of_the_host_A": 0.18, "guest_Bader_charge_e": -1.13, "segregation_energy_eV": -0.02}}, {"form": "interstitial, 4.0 Å from the plane", "such_places_per_nm2": 16.92, "r²SCAN": {"nearest_site_of_the_clean_cell_A": 1.86, "guest_to_neighbours_A": {"Ru": [2.0, 2.0, 2.0, 2.01, 2.01, 2.04]}, "guest_Voronoi_volume_A3": 8.2, "largest_move_of_the_host_A": 0.14, "guest_Bader_charge_e": -1.13, "segregation_energy_eV": 0.0}}], "lowest_form": {"segregation_energy_eV": {"r²SCAN": -0.66, "RPBE": -0.63}, "agreement": "The methods agree on the sign. In r²SCAN and RPBE the boundary binds the guest. They span 0.03 eV, or 5% of the largest."}, "cohesion": {"method": "The cell is parted at the weakest cut that was found for the clean boundary (others may be as weak) by 13 Å of vacuum, with a dipole correction, and relaxed. The change in the work of separation is the guest's energy on the faces less that in its lowest form at the boundary (Rice and Wang's measure), so a positive one strengthens it and a negative one embrittles it. This is ideal brittle parting, with no plasticity, and it matters only as far as the guest gathers there. r²SCAN relaxed 4 of the potential's forms on the faces.", "lab_check": "This sort passed its lab check, of the sign of a guest's effect on cohesion in metals. Most of those measurements are loose, and the size of the change is unchecked.", "doubts": ["Some of these results are doubtful; see the notes after them."], "with_the_guest_in_its_lowest_form_on_or_just_under_either_face": {"form": "added, 0.8 Å beyond the outermost plane of a face", "r²SCAN": {"guest_to_neighbours_A": {"Ru": [1.89, 1.9, 2.0]}, "largest_move_of_the_host_A": 0.16, "guest_Bader_charge_e": -0.9, "change_in_work_function_eV": 0.15, "segregation_energy_eV": -2.8}, "change_in_work_of_separation_eV_per_guest": {"r²SCAN": -2.14, "RPBE": -2.13}, "at_this_coverage": {"r²SCAN": {"J_m2": -0.36, "percent_of_the_clean_work": -6.0}}, "agreement": "The methods agree on the sign. In r²SCAN and RPBE it lowers the work of separation of the boundary. They span 0.01 eV, or 0% of the largest."}, "with_the_guest_left_where_that_cut_finds_it": {"form": "added, 0.8 Å beyond the outermost plane of a face", "r²SCAN": {"guest_to_neighbours_A": {"Ru": [1.89, 1.9, 2.0]}, "largest_move_of_the_host_A": 0.16, "guest_Bader_charge_e": -0.9, "change_in_work_function_eV": 0.16, "segregation_energy_eV": -2.79}, "change_in_work_of_separation_eV_per_guest": {"r²SCAN": -2.13, "RPBE": -2.12}, "at_this_coverage": {"r²SCAN": {"J_m2": -0.36, "percent_of_the_clean_work": -5.9}}, "agreement": "The methods agree on the sign. In r²SCAN and RPBE it lowers the work of this parting, which isn't the easiest. They span 0.01 eV, or 0% of the largest."}, "notes_on_the_results": {"doubts": ["In r²SCAN, on the faces, the cell without the guest is magnetic, which may be an artefact."]}}, "structure": {"about": "The lowest form at the boundary, relaxed in r²SCAN, in Å, from the guest outwards. The boundary is normal to z.", "cell": [[9.367, 5.048, 0.0], [0.0, 10.095, 0.0], [0.0, 0.0, 25.381]], "atoms": "N 0.00 0.00 0.00; Ru 1.87 -0.34 0.00; Ru -0.80 -1.24 1.30; Ru -0.80 -1.24 -1.30; Ru 0.09 1.47 -1.32; Ru 0.09 1.47 1.33; Ru -3.07 -0.42 0.00; Ru -2.26 2.14 0.00; Ru 2.50 2.17 0.00; Ru -2.27 0.70 -2.35; Ru -2.27 0.70 2.35; Ru 1.64 -1.85 -2.34; Ru 1.64 -1.85 2.34; Ru 2.46 0.70 -2.37; Ru 2.46 0.70 2.37; Ru 0.08 -0.04 -3.52; Ru 0.09 -0.04 3.52; Ru -2.27 -2.97 0.00; Ru 2.47 -2.92 0.00; Ru 0.10 -3.67 -1.26; Ru 0.10 -3.67 1.26; Ru -0.70 3.93 1.25; Ru -0.70 3.93 -1.25; Ru -3.06 -1.84 -2.34; Ru -3.06 -1.84 2.34; Ru 1.65 3.22 -2.34; Ru 1.65 3.22 2.34; Ru 3.99 -1.14 -1.28; Ru 3.99 -1.14 1.28; Ru -0.71 2.49 -3.53; Ru -0.71 2.49 3.54; Ru -0.69 -2.57 -3.53; Ru -0.69 -2.57 3.54; Ru 1.65 4.66 0.00; Ru -4.58 1.40 1.26; Ru -4.58 1.40 -1.25; Ru -3.04 3.21 -2.34; Ru -3.04 3.20 2.34; Ru -2.26 -0.76 -4.63; Ru -2.26 -0.76 4.64; Ru 1.65 1.77 -4.64; Ru 1.65 1.77 4.64; Ru 2.42 -0.76 -4.64; Ru 2.43 -0.76 4.64; Ru -2.24 -4.38 -2.33; Ru -2.24 -4.38 2.33; Ru 3.99 3.93 1.26; Ru 3.99 3.93 -1.26; Ru -4.59 -0.03 -3.52; Ru -4.59 -0.03 3.52; Ru -3.04 1.77 -4.64; Ru -3.04 1.77 4.64; Ru 3.98 2.49 -3.52; Ru 3.98 2.49 3.52; Ru 3.98 -2.56 -3.51; Ru 3.98 -2.56 3.51; Ru 1.65 -3.28 -4.63; Ru 1.65 -3.28 4.63; Ru -0.69 1.03 -5.80; Ru -0.69 1.03 5.80; Ru 0.09 -1.49 5.80; Ru 0.09 -1.50 -5.80; Ru -4.59 -3.66 1.26; Ru -4.59 -3.66 -1.26; Ru 0.09 5.01 -3.52; Ru 0.09 5.01 3.52; Ru -3.07 -5.45 0.00; Ru -3.04 -3.28 -4.64; Ru -3.04 -3.28 4.64; Ru 2.45 5.73 -2.33; Ru 2.45 5.73 2.33; Ru 2.42 4.29 -4.64; Ru 2.43 4.29 4.64; Ru 0.09 3.55 -5.80; Ru 0.09 3.55 5.80; Ru -0.70 -4.02 -5.80; Ru -0.70 -4.02 5.80; Ru 3.99 1.03 -5.79; Ru 3.99 1.03 5.80; Ru 1.64 0.32 -6.91; Ru 1.64 0.32 6.92; Ru -4.60 -1.50 -5.79; Ru -4.60 -1.49 5.80; Ru -3.04 0.32 -6.91; Ru -3.04 0.31 6.92; Ru -2.26 -2.21 -6.92; Ru -2.26 -2.21 6.92; Ru 2.43 -2.21 -6.92; Ru 2.43 -2.21 6.92; Ru -4.59 -5.08 -3.52; Ru -4.59 -5.08 3.52; Ru -2.26 -5.80 4.64; Ru -2.26 -5.80 -4.64; Ru -2.25 2.84 6.92; Ru -2.26 2.84 -6.92; Ru 2.43 2.84 -6.92; Ru 2.43 2.84 6.92; Ru -0.69 -0.42 -8.07; Ru -0.70 -0.42 8.07; Ru 0.08 2.10 -8.08; Ru 0.09 2.10 8.08; Ru 0.09 -2.95 -8.08; Ru 0.09 -2.95 8.08; Ru 1.64 5.37 -6.92; Ru 1.64 5.37 6.92; Ru -3.04 -4.73 -6.92; Ru -3.04 -4.73 6.92; Ru 3.99 -0.42 -8.07; Ru 3.99 -0.42 8.08; Ru 3.99 6.08 -5.79; Ru 3.99 6.08 5.80; Ru -0.69 4.63 -8.08; Ru -0.69 4.63 8.08; Ru 1.64 -1.14 -9.19; Ru 1.64 -1.14 9.19; Ru -4.60 2.10 -8.07; Ru -4.60 2.10 8.08; Ru -2.25 1.38 -9.19; Ru -2.25 1.38 9.19; Ru 2.43 1.38 -9.19; Ru 2.43 1.38 9.19; Ru -3.04 -1.14 -9.19; Ru -3.04 -1.14 9.19; Ru -4.60 -2.95 -8.07; Ru -4.60 -2.95 8.08; Ru -4.60 -6.54 5.80; Ru -4.60 -6.54 -5.80; Ru 1.64 3.91 -9.19; Ru 1.64 3.91 9.19; Ru 3.99 4.63 -8.07; Ru 3.99 4.63 8.07; Ru -2.25 -3.66 9.19; Ru -2.25 -3.67 -9.19; Ru 2.43 -3.67 -9.19; Ru 2.43 -3.66 9.19; Ru 0.10 0.66 10.37; Ru 0.10 0.66 -10.37; Ru -0.71 -1.86 -10.37; Ru -0.71 -1.86 10.37; Ru -0.71 3.18 -10.37; Ru -0.71 3.18 10.37; Ru 3.97 -1.87 -10.37; Ru 3.97 -1.86 10.37; Ru 0.10 -4.39 10.37; Ru 0.10 -4.39 -10.37; Ru -4.58 0.66 10.37; Ru -4.58 0.66 -10.37; Ru -3.04 -6.19 9.19; Ru -3.04 -6.19 -9.19; Ru 3.97 3.18 -10.37; Ru 3.97 3.18 10.37; Ru -2.24 -0.05 -11.44; Ru -2.24 -0.05 11.44; Ru 2.44 -0.05 -11.44; Ru 2.44 -0.05 11.44; Ru 1.63 2.47 -11.44; Ru 1.63 2.47 11.44; Ru 1.63 -2.57 -11.44; Ru 1.63 -2.57 11.44; Ru -3.05 2.47 -11.44; Ru -3.05 2.47 11.44; Ru -3.05 -2.57 -11.44; Ru -3.05 -2.57 11.44; Ru -4.58 -4.39 10.37; Ru -4.58 -4.39 -10.37; Ru 0.10 -0.78 -12.69; Ru 2.44 5.00 -11.44; Ru 2.44 5.00 11.44; Ru -2.24 -5.10 -11.44; Ru -2.24 -5.10 11.44; Ru -0.71 1.74 -12.69; Ru -0.71 -3.31 -12.69; Ru 0.10 4.27 -12.69; Ru 3.97 1.74 -12.69; Ru -4.58 -0.78 -12.69; Ru -4.58 -5.83 -12.69; Ru 3.97 6.79 -12.69"}, "notes_on_the_results": {"doubts": ["In PBEsol, at the boundary, there's no value. Another form or spin state lies over 0.05 eV below r²SCAN's lowest there, in that method."]}, "run_times": ["relaxations with the learned potential PET-MAD, which propose the guest's sites, 3 runs (96 to 176 atoms): 95 to 272 s each on 16 vCPUs (AMD EPYC).", "r²SCAN relaxation, 4 runs (96 to 97 atoms): 80 to 244 s each on 8 vCPUs (AMD EPYC).", "r²SCAN single point, with a search for lower electronic states, in the DFT code, 3 runs (96 to 97 atoms): 664 to 996 s each on 8 vCPUs (AMD EPYC).", "PBEsol stresses of the perfect crystal, for its lattice, in the DFT code (2 atoms): 13 s on 16 vCPUs (AMD EPYC).", "PBEsol single point, with a search for lower electronic states, in the DFT code, 2 runs (96 to 97 atoms): 510 to 578 s each on 8 vCPUs (AMD EPYC).", "RPBE stresses of the perfect crystal, for its lattice, in the DFT code (2 atoms): 13 s on 16 vCPUs (AMD EPYC).", "RPBE single point, with a search for lower electronic states, in the DFT code, 2 runs (96 to 97 atoms): 440 to 588 s each on 8 vCPUs (AMD EPYC).", "r²SCAN relaxation, 8 runs (176 to 177 atoms): 15 to 305 s each on one H200.", "r²SCAN relaxation, 8 runs (176 to 177 atoms): 327 to 476 s each on 16 vCPUs (AMD EPYC, Intel Xeon).", "r²SCAN single point, with a search for lower electronic states, in the DFT code, 10 runs (176 to 177 atoms): 69 to 282 s each on one H200.", "PBEsol single point, with a search for lower electronic states, in the DFT code, 5 runs (176 to 177 atoms): 36 to 46 s each on one H200.", "RPBE single point, with a search for lower electronic states, in the DFT code, 5 runs (176 to 177 atoms): 32 to 57 s each on one H200."]}